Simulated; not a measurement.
{"material": "Pca2₁ ZrO₂(100) on Pm-3m K₃OI(100)", "family": "junctions of semiconductors and insulators", "design": {"substrate": "K3OI", "film": "ZrO2 Pca2_1", "fit": 1}, "method": "One abrupt interface between two stoichiometric slabs in vacuum, at 0 K, with the film strained to the substrate. Indices are on the axes of each space group's standard setting. Each crystal was relaxed beforehand in r²SCAN+rVV10 in VASP. The learned potential PET-MAD ranked its faces and endings, and with D3 chose the arrangement, and but for magnetic metals and some other magnets set the film's thinning and inner displacements and each slab's far face, which DFT holds as they are. r²SCAN+rVV10 in our DFT code (PAW, 480 eV, dipole correction) relaxed up to 6 Å on each side of the interface, and the same atoms of each slab alone, for up to three pairs of endings. The values are those of the pair with the highest work of separation less the cost of its two cuts, which is the potential's less what the bare slabs gain in DFT. Band edges are those of the unstrained bulk crystals in HSE06, plus any spin–orbit shift from r²SCAN in VASP, lined up by the atoms' potentials in each slab's middle, and followed to the interface along any field there.", "check_against_measurements": {"summary": "The valence offsets were compared with published measurements on 103 pairs, whatever face was measured, and the conduction offsets on 40, many of them derived from measured gaps. They were 0.91 and 0.93 eV off (root mean square). Half of the valence offsets were within 0.38 eV, but 19 missed by over 1 eV, and the worst by 3.9 eV. Sorted afterwards, those with a face that is said to be made neutral by a partly filled plane, or with a warning of a field, did no better than predicting no change, and those with a gap of over 6 eV were about 1.2 eV off. The work and the dipole are unchecked. About a fifth of the library was added after this comparison: most of its magnets, ordered alloys and semimetals, every crystal of over 24 atoms, and those with Pr, Nd or a noble gas.", "properties": {"valence offset": {"bar": "missed, with a mean error in a change of 0.92 eV, against a bar of 0.35 and 1.76 for predicting no change", "least_change_taken_as_resolved": "0.95 eV"}, "conduction offset": {"bar": "missed, with a mean error in a change of 0.70 eV, against a bar of 0.35 and 1.42 for predicting no change", "least_change_taken_as_resolved": "0.95 eV"}}}, "warnings": ["Nothing tests how far the two crystals would react in time, or whether this interface could be grown. Other faces, endings or oxygen contents can give very different values."], "caution": "Some of these results are doubtful; see the notes after them.", "substrate": {"formula": "K3OI", "space_group": "Pm-3m", "lattice_lengths_A": [5.258, 5.258, 5.258], "face": "(100)", "cells_in_the_ending": 1, "outer_planes_before_relaxing": "K₂O, KI at 2.6 Å", "on_the_relaxed_bare_face": "each element's outermost atom lies at a depth of 0.0 Å for K, 0.2 Å for O and 2.7 Å for I", "hse06_gap_eV": 2.36, "r2scan_rvv10_gap_without_spin_orbit_coupling_eV": 1.57, "spin_orbit_coupling_included": true, "bare_ionisation_energy_eV": 3.18, "bare_electron_affinity_eV": 0.82}, "film": {"formula": "ZrO2", "space_group": "Pca2_1", "lattice_lengths_A": [5.272, 5.064, 5.085], "face": "(100)", "cells_in_the_ending": 1, "outer_planes_before_relaxing": "O, O at 0.5 Å, Zr at 1.1 Å, Zr at 1.4 Å (the cut goes through a plane of O₂, and leaves it partly filled, with O)", "on_the_relaxed_bare_face": "each element's outermost atom lies at a depth of 0.0 Å for O and 0.9 Å for Zr", "note": "The lattice lengths are the unstrained crystal's, and the bare levels the strained film's.", "hse06_gap_eV": 5.5, "r2scan_rvv10_gap_without_spin_orbit_coupling_eV": 4.39, "spin_orbit_coupling_included": true, "bare_ionisation_energy_eV": 8.51, "bare_electron_affinity_eV": 3.01}, "fit": "1 cell of ZrO₂(100) on 1 of K₃OI(100), with [001] along [010], in 27.6 Å² and 62 atoms; the film is strained by +3.8% and +3.4% in the plane and −2.3% along its normal", "values": {"valence_offset_eV": -1.21, "conduction_offset_eV": 1.94, "work_of_separation_J_per_m2": 2.01, "shortest_distance_across_A": 2.04, "interface_dipole_eV": 4.13, "alignment": "straddling (type I), with the lower conduction edge in K₃OI and the higher valence edge in K₃OI"}, "standard_errors": {}, "definitions": {"valence_offset_eV": "The film's valence edge less the substrate's.", "conduction_offset_eV": "The film's conduction edge less the substrate's.", "work_of_separation_J_per_m2": "The energy to part the interface into two relaxed slabs, with the film still strained.", "shortest_distance_across_A": "The shortest distance between an atom of the substrate and one of the film.", "interface_dipole_eV": "How far joining raises the film's levels against the substrate's, from where a common vacuum level puts them."}, "search": ["the learned potential PET-MAD, with D3's dispersion, relaxed 32 placings of 2 pairs of endings, and has a work of separation of 2.03 J/m² for this one", "K₃OI ends, before relaxing and in one cell of its face, in K₂O, KI at 2.6 Å", "ZrO₂ ends, before relaxing and in one cell of its face, in O, O at 0.5 Å, Zr at 1.1 Å, Zr at 1.4 Å (the cut goes through a plane of O₂, and leaves it partly filled, with O)"], "other_endings": ["in the same DFT with K₃OI ending in KI, K₂O at 2.6 Å, which ranks 1.61 J/m² behind: valence offset −3.75 eV, conduction offset −0.60 eV, dipole +1.13 eV and work of separation 0.39 J/m², with a bare ionisation energy of 3.63 eV for K₃OI and O–K nearest across (its joined cell's furthest atom, of O, moved 1.22 Å; less sure, for a rearranged joined cell and a rearranged bare slab)"], "bonding": "shortest distance across 2.04 Å (Zr–O, the film's atom first); contacts within 1.17 times their covalent radii and 0.7 Å of both atoms' shortest: Zr–O 3.6 per nm² at 2.04 Å, O–K 14.5 per nm² at 2.56–2.61 Å", "structure": {"cell_A": [[5.258, 0.0, 0.0], [0.0, 5.258, 0.0], [0.0, 0.0, 51.2]], "symbols": "K I K K O K I K K O K I K K O K I K K O O O Zr Zr O O O O Zr Zr O O O O Zr Zr O O O O Zr Zr O O O O Zr Zr O O O O Zr Zr O O O O Zr Zr O O", "substrate_atoms": 20, "positions_from_the_learned_potential_A": [[2.63, 2.63, 6.88], [5.25, 0.0, 6.97], [0.01, 2.64, 9.46], [2.62, 0.0, 9.47], [2.63, 2.63, 9.4], [2.63, 2.63, 12.06], [0.0, 0.0, 12.06], [0.0, 2.63, 14.69], [2.63, 0.0, 14.69], [2.63, 2.63, 14.69], [2.63, 2.63, 17.32], [0.0, 0.0, 17.32], [0.0, 2.63, 19.95], [2.63, 0.0, 19.95], [2.63, 2.63, 19.95], [2.64, 2.62, 22.58], [5.25, 0.0, 22.46], [0.03, 2.67, 25.04], [2.54, 5.23, 25.06], [2.65, 2.62, 25.22], [1.55, 2.35, 44.32], [4.12, 4.93, 44.15], [0.31, 1.09, 43.46], [2.85, 3.67, 43.31], [1.35, 4.86, 42.57], [4.08, 2.16, 42.56], [1.22, 1.99, 41.67], [3.52, 4.37, 41.4], [4.9, 2.93, 40.73], [2.13, 0.39, 40.6], [0.5, 4.62, 39.94], [3.54, 1.83, 39.62], [0.88, 1.81, 39.19], [3.0, 4.64, 38.8], [4.86, 0.43, 38.25], [2.23, 2.9, 37.94], [0.37, 3.94, 37.39], [3.53, 1.48, 36.9], [0.9, 1.49, 36.71], [3.0, 3.95, 36.23], [4.86, 2.9, 35.68], [2.23, 0.42, 35.37], [0.37, 4.64, 34.82], [3.51, 1.84, 34.33], [0.88, 1.84, 34.14], [3.0, 4.64, 33.65], [4.86, 0.43, 33.1], [2.23, 2.9, 32.79], [0.37, 3.94, 32.24], [3.53, 1.53, 31.84], [0.96, 1.53, 31.41], [3.13, 3.97, 31.09], [4.79, 2.94, 30.45], [2.35, 0.44, 30.27], [0.84, 4.32, 29.7], [4.04, 1.25, 29.4], [1.52, 1.35, 28.45], [3.82, 3.77, 28.41], [5.24, 5.23, 27.97], [2.7, 2.55, 27.27], [1.18, 4.03, 26.92], [4.17, 1.09, 26.7]], "relaxed_positions_A": [[2.63, 2.63, 6.88], [5.25, 0.0, 6.97], [0.01, 2.64, 9.46], [2.62, 0.0, 9.47], [2.63, 2.63, 9.4], [2.63, 2.63, 12.06], [0.0, 0.0, 12.06], [0.0, 2.63, 14.69], [2.63, 0.0, 14.69], [2.63, 2.63, 14.69], [2.63, 2.63, 17.32], [0.0, 0.0, 17.32], [0.0, 2.63, 19.95], [2.63, 0.0, 19.95], [2.63, 2.63, 19.95], [2.64, 2.62, 22.55], [5.25, 0.0, 22.46], [0.02, 2.68, 25.05], [2.55, 5.23, 25.06], [2.64, 2.62, 25.24], [1.56, 2.36, 44.33], [4.12, 4.94, 44.16], [0.31, 1.1, 43.46], [2.85, 3.68, 43.32], [1.35, 4.87, 42.58], [4.08, 2.17, 42.56], [1.22, 2.0, 41.68], [3.53, 4.38, 41.41], [4.9, 2.94, 40.74], [2.14, 0.4, 40.61], [0.5, 4.63, 39.94], [3.54, 1.84, 39.63], [0.88, 1.82, 39.2], [3.0, 4.65, 38.8], [4.86, 0.44, 38.25], [2.23, 2.91, 37.95], [0.37, 3.95, 37.4], [3.53, 1.5, 36.91], [0.9, 1.5, 36.72], [3.0, 3.96, 36.23], [4.86, 2.91, 35.68], [2.23, 0.43, 35.37], [0.37, 4.65, 34.82], [3.51, 1.85, 34.33], [0.88, 1.85, 34.14], [3.0, 4.65, 33.65], [4.86, 0.44, 33.1], [2.23, 2.91, 32.8], [0.37, 3.95, 32.25], [3.53, 1.54, 31.84], [0.96, 1.53, 31.41], [3.14, 3.97, 31.09], [4.79, 2.93, 30.45], [2.35, 0.43, 30.28], [0.85, 4.32, 29.71], [4.04, 1.24, 29.41], [1.52, 1.35, 28.46], [3.83, 3.77, 28.42], [5.23, 5.23, 27.98], [2.7, 2.55, 27.27], [1.18, 4.03, 26.93], [4.17, 1.08, 26.71]], "largest_force_eV_per_A": 0.078}, "notes_on_the_results": {"warnings": ["In the slab of ZrO₂, the elements' potentials have shifted from the bulk's by amounts that differ by 0.40 eV, and their mean places its edges.", "ZrO₂'s bare levels, and so the dipole, are those of its partly filled plane, and may be far from a real surface's. So may the line-up, where the crystals hardly bond.", "The joined cell has rearranged, moving an atom of O in ZrO₂ by 1.2 Å, and another search could end elsewhere.", "Alone, the slab of ZrO₂ has rearranged, moving an atom of O by 1.4 Å, much as in the joined cell. Its bare levels are that slab's, and the work is measured against it."]}, "run_times": ["structure search with the learned potential PET-MAD and D3 (62 atoms): 166 s on 16 vCPUs (AMD EPYC).", "r²SCAN+rVV10 potentials and edges of a bulk crystal in our DFT code, 2 runs (5 to 12 atoms): 8 to 9 s each on 16 vCPUs (AMD EPYC, Intel Xeon).", "HSE06 band edges of a bulk crystal in our DFT code, 2 runs (5 to 12 atoms): 8 to 16 s each on 16 vCPUs (AMD EPYC, Intel Xeon).", "r²SCAN+rVV10 relaxation of a slab in our DFT code, 5 runs (20 to 62 atoms): 29 to 272 s each on 16 vCPUs (Intel Xeon).", "r²SCAN+rVV10 single point of a slab in our DFT code, 5 runs (20 to 62 atoms): 8 to 91 s each on 16 vCPUs (AMD EPYC, Intel Xeon)."]}